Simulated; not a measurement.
{"formula": "Ba2Ir3Al9", "space_group": "Cmcm", "property": "Bader charges", "method": {"name": "r²SCAN, with Bader's analysis of the density", "program": "our DFT code", "known_error": "In our tests on over 100 crystals, our DFT code's and VASP's mean charges of an element differed by 0.01 e in the median, and by about 0.3 e at most, in perchlorates, where our DFT code's match a calculation with all the electrons."}, "notes": ["Sites are numbered by element in the order of the structure's list, and are given only where an element's atoms differ by 0.05 e or more.", "A Bader charge is not an oxidation state: in a salt it's usually smaller, and in an alloy it also counts how the atoms share the space.", "Our own script averages the atoms' charges, and gives any maximum of the density on a bond between two like atoms of a non-metal or metalloid to those atoms.", "Electrons between the atoms, as in an electride, count as an atom's unless the density has a maximum there.", "The values leave out spin–orbit coupling."], "values": {"mean_charges_e": {"Ba": 1.04, "Ir": -4.36, "Al": 1.22}, "charges_of_unlike_sites_e": {"Al1": 0.45, "Al2": 1.7, "Al3": 0.78, "Al4": 1.39}, "mean_basin_volumes_Å3": {"Ba": 23.6, "Ir": 38.0, "Al": 11.0}}, "structure": {"cell": {"a": 13.25, "b": 7.878, "c": 9.974}, "sites": [["Ba", "8g", 0.1464, 0.1868, 0.25], ["Ir", "4a", 0, 0, 0], ["Ir", "8e", 0.3337, 0, 0], ["Al", "4c", 0, 0.8698, 0.25], ["Al", "8f", 0, 0.3335, 0.5142], ["Al", "8g", 0.1162, 0.5873, 0.25], ["Al", "16h", 0.1703, 0.1606, 0.5676]], "relaxed_in": "r²SCAN", "starting_structure": "a guess, made by putting other elements into another crystal's structure, and relaxing or resizing it with learned potentials"}, "ground_state": {"method": "r²SCAN", "program": "our DFT code", "energy_above_hull_meV_per_atom": 48, "magnetic_order": "none"}, "run_times": {"this_property": ["Our DFT code, r²SCAN single point with Bader charges (28 atoms, 180 k-points): 44 s on 16 vCPUs (Intel Xeon)."]}}